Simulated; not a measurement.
{"subject": "Diffusion of Si along the Σ17 (530)[001] symmetric tilt boundary of Mo (bcc)", "series": ["Solutes and the host's own atoms diffusing along the Σ17 (530)[001] symmetric tilt boundary of Mo (bcc), in which the moving element changes", "Diffusion of Si along grain boundaries of Mo (bcc), in which the boundary changes", "Diffusion of Si along the Σ17 (530)[001] symmetric tilt boundary of metals, in which the host changes"], "method": "Plane-wave PAW r²SCAN, at a cutoff of 450 eV, with no spin–orbit coupling, zero-point energy, tunnelling or entropy. The periodic cell has 144 sites and one defect, 9.5 Å from its images. Its size is fixed, as are the atoms at its second boundary, 13.2 Å away. The perfect crystal's cell has 128 sites, and meshes that are about as dense. A learned potential proposed the defect's forms and the hops between them, some of several atoms at once, within about 4.5 Å of the boundary. An optimiser of ours then relaxed on r²SCAN's forces the forms that might be lowest, and the forms and saddles of the lowest routes, aiming at 0.03 eV/Å, on 4 k-points and with a Gaussian smearing of 0.25 eV. Those runs had no spin. It passed by those of the host's hops that the potential, corrected by the case's DFT results, put about 0.3 eV or more under their route's top. Hops in which atoms pass from site to site in a ring round the cell were left out. Each relaxed hop was traced from end to end, in steps that move no atom by more than about 1 Å, so a short one may have no points but its ends and its top. No frequencies were calculated. Each energy is a single point on 25 k-points, with a search for lower electronic states, extrapolated from a smearing of 0.15 eV. There the program solves a few k-points and interpolates to the rest, and the search's trials take a coarser mesh. The other methods are such single points on r²SCAN's deciding structures, on 25 k-points, scaled to their own volume of Mo: PBEsol (300 eV, lengths × 0.9932) and RPBE (300 eV, lengths × 1.008). Lengths, charges and moments are r²SCAN's. A route is a chain of hops that carries Si on without end, at least partly along the named direction, and its migration barrier is its highest point over that defect's lowest form. A guest and its vacancy or extra atom travel together, within about half the cell's width, so routes on which they part are left out. Each activation energy counts from the lowest state in its own cell, so where the boundary binds the mover it can have a higher one than the crystal and still carry more. An activation energy adds the cost of forming that defect from the lowest state of Si in the same cell, with the host's atoms taken from or given to the perfect crystal.", "known_errors": "In random cases without a gap, a second search, twice as hard and on another potential, changed the easiest direction's value by 0.03 eV on average (2% of the mean value), and by over 0.1 eV in 4 of 32, and the other direction's by 0.02 eV on average (1% of the mean value), and by over 0.1 eV in 3 of 32. In tests, mostly of metals' grain boundaries, a new search in a cell of about twice the area changed the easiest direction's value by 0.15 eV on average (8% of the mean value), and by over 0.1 eV in 7 of 12, and the other direction's by 0.13 eV on average (6% of the mean value), and by over 0.1 eV in 3 of 11. One ordered boundary or interface at 0 K isn't a real one, which is more disordered and has many routes.", "lab_check": "This sort missed its lab check, of activation energies in metals. Differences between guests in one metal were off by 0.41 eV, or 148% of their measured size. Differences between metals' self-diffusion were off by 0.50 eV, or 54% of their measured size. Most guests' measurements are of the triple product, which includes segregation, and were compared with the route's top over the guest in the perfect crystal. The median of three of our higher-energy boundaries stood for a polycrystal. Each was taken in its easiest direction, though a real polycrystal needs the harder ones too.", "clean_boundary": {"method": "r²SCAN", "crystal": "bcc", "sigma": 17, "disorientation_deg": 28.07, "energy_J_m2": 2.053, "excess_volume_A": 0.22, "work_of_separation_J_m2": 4.55, "roomiest_hole_radius_A": 2.0, "roomiest_hole_radius_in_the_bulk_A": 1.76, "repeat_in_coincidence_cells": 1, "found_by": "A search of 2,924 trials on interatomic potentials, ranked by the learned PET-MAD, varied the grains' slide, the boundary's number of atoms and its repeat, at the crystal's composition. r²SCAN relaxed the lowest candidates, and this is the lowest of those that ended soundly, or the simplest that ties with it."}, "doubts": ["Some of these results are doubtful; see the notes after them."], "in_the_perfect_crystal": [{"defect": "Si on a site", "searched": {"PET-MAD": {"starts": 5, "forms": 1}, "r²SCAN": {"forms": 1}}, "forms": [{"form": "A", "Si": {"neighbours_A": {"Mo": [2.73, 2.74, 2.74, 2.74, 2.74, 2.74, 2.74, 2.74, 3.11, 3.11, 3.11, 3.11, 3.11, 3.11]}, "next_atom_beyond_those_A": 4.46, "Voronoi_volume_A3": 15.6, "from_the_nearest_Mo_site_A": 0.0, "Bader_charge_e": -0.56}, "over_the_lowest_form_eV": {"r²SCAN": 0.0}}], "lowest_form_over_the_lowest_state_of_Si_here_eV": {"r²SCAN": 0.0, "PBEsol": 0.0, "RPBE": 0.0}}, {"defect": "Si in place of Mo, with one Mo vacancy", "searched": {"PET-MAD": {"starts": 25, "forms": 6, "paths": 15}, "r²SCAN": {"forms": 2, "paths": 2}}, "forms": [{"form": "A", "Si": {"neighbours_A": {"Mo": [2.7, 2.7, 2.7, 2.76, 2.76, 2.76, 2.83, 3.02, 3.02, 3.02, 3.18, 3.18, 3.18]}, "next_atom_beyond_those_A": 4.35, "Voronoi_volume_A3": 17.2, "from_the_nearest_Mo_site_A": 0.11, "Bader_charge_e": -0.55}, "emptiest_Mo_site_before_it_was_emptied": {"neighbours_A": {"Mo": [2.73, 2.73, 2.73, 2.73, 2.73, 2.73, 2.73, 2.73, 3.15, 3.15, 3.15, 3.15, 3.15, 3.15]}, "next_atom_beyond_those_A": 4.46, "Voronoi_volume_A3": 15.6}, "nearest_atom_to_that_site_now_A": 2.62, "Si_to_that_A": 2.62, "over_the_lowest_form_eV": {"r²SCAN": 0.0}}, {"form": "B", "Si": {"neighbours_A": {"Mo": [2.72, 2.72, 2.72, 2.72, 2.74, 2.74, 2.74, 2.74, 3.1, 3.1, 3.1, 3.1, 3.13]}, "next_atom_beyond_those_A": 4.42, "Voronoi_volume_A3": 15.8, "from_the_nearest_Mo_site_A": 0.01, "Bader_charge_e": -0.62}, "emptiest_Mo_site_before_it_was_emptied": {"neighbours_A": {"Mo": [2.73, 2.73, 2.73, 2.73, 2.73, 2.73, 2.73, 2.73, 3.15, 3.15, 3.15, 3.15, 3.15, 3.15]}, "next_atom_beyond_those_A": 4.46, "Voronoi_volume_A3": 15.6}, "nearest_atom_to_that_site_now_A": 2.71, "Si_to_that_A": 3.14, "over_the_lowest_form_eV": {"r²SCAN": 0.19}}], "lowest_form_over_the_lowest_state_of_Si_here_eV": {"r²SCAN": 2.87, "PBEsol": 2.83, "RPBE": 2.6}, "main_hops": [{"hop": 1, "between_forms": ["A", "A"], "atoms_that_move_A": [["Si", 2.51]], "Si_at_the_top": {"neighbours_A": {"Mo": [2.61, 2.61, 2.61, 2.61, 2.61, 2.61]}, "next_atom_beyond_those_A": 3.41, "Voronoi_volume_A3": 18.9, "Bader_charge_e": -0.37}, "top_over_its_two_ends_eV": {"r²SCAN": [0.58, 0.58]}, "top_over_the_lowest_form_eV": {"r²SCAN": 0.58}}, {"hop": 2, "between_forms": ["A", "B"], "atoms_that_move_A": [["Mo", 2.66]], "Mo_at_the_top": {"neighbours_A": {"Mo": [2.62, 2.62, 2.69, 2.72, 2.72], "Si": [2.66]}, "next_atom_beyond_those_A": 3.2, "Voronoi_volume_A3": 19.2, "Bader_charge_e": 0.17}, "top_over_its_two_ends_eV": {"r²SCAN": [1.37, 1.17]}, "top_over_the_lowest_form_eV": {"r²SCAN": 1.37}}], "lowest_route_in_any_direction": {"hops_in_a_repeat": 5, "repeat_A": 2.74, "highest_hop": 2, "migration_barrier_eV": {"r²SCAN": 1.37, "PBEsol": 1.24, "RPBE": 1.19}}}, {"defect": "Si as an interstitial, or on a site beside an interstitial Mo atom", "not_calculated": "The learned potential put this defect's forms, and any routes that it found, over 1 eV above another's."}], "at_the_boundary": [{"defect": "Si on a site", "searched": {"PET-MAD": {"starts": 24, "forms": 8}, "r²SCAN": {"forms": 2}}, "forms": [{"form": "A", "Si": {"height_A": 0.53, "neighbours_A": {"Mo": [2.44, 2.46, 2.62, 2.65, 2.81, 2.84, 2.85, 2.95, 3.03, 3.04, 3.06]}, "next_atom_beyond_those_A": 3.28, "Voronoi_volume_A3": 15.4, "from_the_nearest_Mo_site_A": 0.19, "Bader_charge_e": -0.57}, "over_the_lowest_form_eV": {"r²SCAN": 0.0}}], "lowest_form_over_the_lowest_state_of_Si_here_eV": {"r²SCAN": 0.0, "PBEsol": 0.0, "RPBE": 0.0}}, {"defect": "Si in place of Mo, with one Mo vacancy", "searched": {"PET-MAD": {"starts": 284, "forms": 282, "paths": 1298}, "r²SCAN": {"forms": 42, "paths": 33, "further_tops_looked_at": 77}}, "forms": [{"form": "A", "Si": {"height_A": 0.52, "neighbours_A": {"Mo": [2.41, 2.44, 2.57, 2.64, 2.76, 2.79, 2.9, 2.91, 2.92, 3.0, 3.05]}, "next_atom_beyond_those_A": 3.9, "Voronoi_volume_A3": 14.9, "from_the_nearest_Mo_site_A": 0.28, "Bader_charge_e": -0.6}, "emptiest_Mo_site_before_it_was_emptied": {"height_A": 0.52, "neighbours_A": {"Mo": [2.45, 2.52, 2.68, 2.74, 2.75, 2.79, 2.9, 2.99, 3.07, 3.15, 3.15, 3.2]}, "next_atom_beyond_those_A": 3.53, "Voronoi_volume_A3": 15.9}, "nearest_atom_to_that_site_now_A": 2.05, "Si_to_that_A": 3.34, "over_the_lowest_form_eV": {"r²SCAN": 0.0}}, {"form": "B", "Si": {"height_A": 0.58, "neighbours_A": {"Mo": [2.42, 2.43, 2.59, 2.63, 2.76, 2.77, 2.89, 2.93, 2.96, 3.0, 3.01]}, "next_atom_beyond_those_A": 3.9, "Voronoi_volume_A3": 15.0, "from_the_nearest_Mo_site_A": 0.22, "Bader_charge_e": -0.61}, "emptiest_Mo_site_before_it_was_emptied": {"height_A": 0.52, "neighbours_A": {"Mo": [2.45, 2.52, 2.68, 2.74, 2.75, 2.79, 2.9, 2.99, 3.07, 3.15, 3.15, 3.2]}, "next_atom_beyond_those_A": 3.53, "Voronoi_volume_A3": 15.9}, "nearest_atom_to_that_site_now_A": 2.02, "Si_to_that_A": 3.14, "over_the_lowest_form_eV": {"r²SCAN": 0.04}}, {"form": "C", "Si": {"height_A": 0.55, "neighbours_A": {"Mo": [2.44, 2.48, 2.61, 2.69, 2.74, 2.8, 2.81, 2.9, 3.02, 3.07, 3.17, 3.19]}, "next_atom_beyond_those_A": 3.77, "Voronoi_volume_A3": 15.3, "from_the_nearest_Mo_site_A": 0.13, "Bader_charge_e": -0.56}, "emptiest_Mo_site_before_it_was_emptied": {"height_A": 0.52, "neighbours_A": {"Mo": [2.45, 2.52, 2.68, 2.74, 2.75, 2.79, 2.9, 2.99, 3.07, 3.15, 3.15, 3.2]}, "next_atom_beyond_those_A": 3.53, "Voronoi_volume_A3": 15.9}, "nearest_atom_to_that_site_now_A": 2.02, "Si_to_that_A": 5.2, "over_the_lowest_form_eV": {"r²SCAN": 0.34}}, {"form": "D", "Si": {"height_A": 0.27, "neighbours_A": {"Mo": [2.38, 2.4, 2.52, 2.55, 2.57, 2.57, 2.62, 2.82, 2.82]}, "next_atom_beyond_those_A": 3.32, "Voronoi_volume_A3": 13.9, "from_the_nearest_Mo_site_A": 1.36, "Bader_charge_e": -0.66}, "emptiest_Mo_site_before_it_was_emptied": {"height_A": 0.52, "neighbours_A": {"Mo": [2.45, 2.52, 2.68, 2.74, 2.75, 2.79, 2.9, 2.99, 3.07, 3.15, 3.15, 3.2]}, "next_atom_beyond_those_A": 3.53, "Voronoi_volume_A3": 15.9}, "nearest_atom_to_that_site_now_A": 1.84, "Si_to_that_A": 3.72, "host_atoms_well_off_their_sites": 1, "over_the_lowest_form_eV": {"r²SCAN": 0.88}}, {"form": "E", "Si": {"height_A": 0.88, "neighbours_A": {"Mo": [2.62, 2.63, 2.73, 2.75, 2.78, 2.82, 2.87, 2.96, 3.15, 3.17, 3.26]}, "next_atom_beyond_those_A": 3.41, "Voronoi_volume_A3": 17.6, "from_the_nearest_Mo_site_A": 0.36, "Bader_charge_e": -0.62}, "emptiest_Mo_site_before_it_was_emptied": {"height_A": 0.52, "neighbours_A": {"Mo": [2.45, 2.52, 2.68, 2.74, 2.75, 2.79, 2.9, 2.99, 3.07, 3.15, 3.15, 3.2]}, "next_atom_beyond_those_A": 3.53, "Voronoi_volume_A3": 15.9}, "nearest_atom_to_that_site_now_A": 2.17, "Si_to_that_A": 2.86, "over_the_lowest_form_eV": {"r²SCAN": 1.13}}, {"form": "F", "Si": {"height_A": 0.49, "neighbours_A": {"Mo": [2.54, 2.57, 2.6, 2.7, 2.74, 2.74, 2.76]}, "next_atom_beyond_those_A": 3.29, "Voronoi_volume_A3": 18.7, "from_the_nearest_Mo_site_A": 0.95, "Bader_charge_e": -0.52}, "emptiest_Mo_site_before_it_was_emptied": {"height_A": 0.65, "neighbours_A": {"Mo": [2.68, 2.68, 2.74, 2.77, 2.79, 2.87, 3.04, 3.15, 3.15, 3.17, 3.25, 3.28, 3.29]}, "next_atom_beyond_those_A": 3.44, "Voronoi_volume_A3": 17.6}, "nearest_atom_to_that_site_now_A": 1.8, "Si_to_that_A": 1.8, "over_the_lowest_form_eV": {"r²SCAN": 1.25}}], "lowest_form_over_the_lowest_state_of_Si_here_eV": {"r²SCAN": 1.01, "PBEsol": 1.1, "RPBE": 0.95}, "main_hops": [{"hop": 1, "between_forms": ["D", "A"], "atoms_that_move_A": [["Si", 2.61], ["Mo", 1.13]], "Si_at_the_top": {"height_A": 0.35, "neighbours_A": {"Mo": [2.34, 2.36, 2.56, 2.6, 2.64, 2.84]}, "next_atom_beyond_those_A": 3.09, "Voronoi_volume_A3": 16.0, "Bader_charge_e": -0.33}, "top_over_its_two_ends_eV": {"r²SCAN": [0.6, 1.48]}, "top_over_the_lowest_form_eV": {"r²SCAN": 1.48}}, {"hop": 2, "between_forms": ["one that isn't listed", "one that isn't listed"], "atoms_that_move_A": [["Mo", 2.68]], "Mo_at_the_top": {"height_A": 0.75, "neighbours_A": {"Si": [2.33], "Mo": [2.41, 2.57, 2.83, 2.89]}, "next_atom_beyond_those_A": 3.08, "Voronoi_volume_A3": 18.4, "Bader_charge_e": -0.09}, "top_over_the_lowest_form_eV": {"r²SCAN": 1.53}}, {"hop": 3, "between_forms": ["one that isn't listed", "one that isn't listed"], "atoms_that_move_A": [["Mo", 2.21], ["Mo", 1.91]], "Mo_at_the_top": {"height_A": 0.46, "neighbours_A": {"Mo": [2.49, 2.57, 2.63, 2.67, 2.67, 2.71, 2.97]}, "next_atom_beyond_those_A": 3.29, "Voronoi_volume_A3": 17.3, "Bader_charge_e": -0.1}, "top_over_the_lowest_form_eV": {"r²SCAN": 1.65}}, {"hop": 4, "between_forms": ["F", "B"], "atoms_that_move_A": [["Mo", 2.58]], "Mo_at_the_top": {"height_A": 0.63, "neighbours_A": {"Mo": [2.5, 2.64, 2.64, 2.7, 2.72, 2.99], "Si": [2.65]}, "next_atom_beyond_those_A": 3.33, "Voronoi_volume_A3": 18.7, "Bader_charge_e": 0.06}, "top_over_its_two_ends_eV": {"r²SCAN": [0.45, 1.65]}, "top_over_the_lowest_form_eV": {"r²SCAN": 1.69}}, {"hop": 5, "between_forms": ["C", "E"], "atoms_that_move_A": [["Si", 2.97], ["Mo", 2.8]], "Si_at_the_top": {"height_A": 0.02, "neighbours_A": {"Mo": [2.46, 2.51, 2.52, 2.56, 2.78, 2.84, 3.09]}, "next_atom_beyond_those_A": 3.15, "Voronoi_volume_A3": 17.1, "Bader_charge_e": -0.42}, "top_over_its_two_ends_eV": {"r²SCAN": [1.52, 0.73]}, "top_over_the_lowest_form_eV": {"r²SCAN": 1.86}}], "lowest_route_along_[001]": {"hops_in_a_repeat": 17, "repeat_A": {"[001]": 3.15, "[3-50]": 0.0}, "highest_hop": 4, "migration_barrier_eV": {"r²SCAN": 1.69, "PBEsol": 1.65, "RPBE": 1.54}}, "lowest_route_along_[3-50]": {"hops_in_a_repeat": 28, "repeat_A": {"[001]": 4.72, "[3-50]": 9.19}, "highest_hop": 5, "migration_barrier_eV": {"r²SCAN": 1.86, "PBEsol": 1.66, "RPBE": 1.58}}}, {"defect": "Si as an interstitial, or on a site beside an interstitial Mo atom", "searched": {"PET-MAD": {"starts": 206, "forms": 61, "paths": 956}, "r²SCAN": {"forms": 11, "paths": 10, "further_tops_looked_at": 12}}, "forms": [{"form": "A", "Si": {"height_A": 0.52, "neighbours_A": {"Mo": [2.32, 2.33, 2.5, 2.52, 2.56, 2.57, 2.62, 2.66]}, "next_atom_beyond_those_A": 2.98, "Voronoi_volume_A3": 12.9, "from_the_nearest_Mo_site_A": 1.56, "Bader_charge_e": -0.53}, "over_the_lowest_form_eV": {"r²SCAN": 0.0}}, {"form": "B", "Si": {"height_A": 0.38, "neighbours_A": {"Mo": [2.32, 2.35, 2.5, 2.59, 2.64, 2.65, 2.65, 2.7, 2.72]}, "next_atom_beyond_those_A": 3.16, "Voronoi_volume_A3": 13.2, "from_the_nearest_Mo_site_A": 1.46, "Bader_charge_e": -0.53}, "host_atoms_well_off_their_sites": 1, "over_the_lowest_form_eV": {"r²SCAN": 0.04}}, {"form": "C", "Si": {"height_A": 1.41, "neighbours_A": {"Mo": [2.31, 2.38, 2.45, 2.58, 2.61, 2.64, 2.69, 2.69, 2.7]}, "next_atom_beyond_those_A": 3.32, "Voronoi_volume_A3": 13.3, "from_the_nearest_Mo_site_A": 1.17, "Bader_charge_e": -0.51}, "Mo_atom_farthest_off_a_site": {"height_A": 0.2, "neighbours_A": {"Si": [2.31], "Mo": [2.44, 2.63, 2.68, 2.68, 2.81, 2.83, 2.91, 2.94]}, "next_atom_beyond_those_A": 3.03, "Voronoi_volume_A3": 14.7, "from_the_nearest_Mo_site_A": 1.19}, "Si_to_that_A": 2.31, "host_atoms_well_off_their_sites": 1, "over_the_lowest_form_eV": {"r²SCAN": 0.25}}, {"form": "D", "Si": {"height_A": 0.54, "neighbours_A": {"Mo": [2.44, 2.44, 2.62, 2.63, 2.67, 2.82, 2.83, 2.87, 2.9]}, "next_atom_beyond_those_A": 3.23, "Voronoi_volume_A3": 15.3, "from_the_nearest_Mo_site_A": 0.26, "Bader_charge_e": -0.56}, "Mo_atom_farthest_off_a_site": {"height_A": 0.23, "neighbours_A": {"Mo": [2.33, 2.4, 2.58, 2.66, 2.68, 2.78, 2.82, 2.88, 2.99, 3.01]}, "next_atom_beyond_those_A": 3.34, "Voronoi_volume_A3": 14.6, "from_the_nearest_Mo_site_A": 1.38}, "Si_to_that_A": 4.66, "host_atoms_well_off_their_sites": 2, "over_the_lowest_form_eV": {"r²SCAN": 1.21}}, {"form": "E", "Si": {"height_A": 0.45, "neighbours_A": {"Mo": [2.42, 2.48, 2.57, 2.68, 2.75, 2.78, 2.79, 2.93]}, "next_atom_beyond_those_A": 3.15, "Voronoi_volume_A3": 15.8, "from_the_nearest_Mo_site_A": 0.39, "Bader_charge_e": -0.53}, "Mo_atom_farthest_off_a_site": {"height_A": 0.19, "neighbours_A": {"Mo": [2.33, 2.42, 2.59, 2.69, 2.81, 2.89, 2.94], "Si": [2.57]}, "next_atom_beyond_those_A": 3.01, "Voronoi_volume_A3": 14.8, "from_the_nearest_Mo_site_A": 1.26}, "Si_to_that_A": 2.57, "host_atoms_well_off_their_sites": 2, "over_the_lowest_form_eV": {"r²SCAN": 1.22}}, {"form": "F", "Si": {"height_A": 0.51, "neighbours_A": {"Mo": [2.53, 2.55, 2.55, 2.62, 2.69, 2.76, 2.8, 2.9, 2.93, 3.04, 3.06]}, "next_atom_beyond_those_A": 3.26, "Voronoi_volume_A3": 14.8, "from_the_nearest_Mo_site_A": 0.25, "Bader_charge_e": -0.58}, "Mo_atom_farthest_off_a_site": {"height_A": 0.29, "neighbours_A": {"Mo": [2.34, 2.39, 2.57, 2.67, 2.73, 2.78, 2.8, 2.91], "Si": [2.69]}, "next_atom_beyond_those_A": 3.08, "Voronoi_volume_A3": 14.4, "from_the_nearest_Mo_site_A": 1.44}, "Si_to_that_A": 2.69, "host_atoms_well_off_their_sites": 2, "over_the_lowest_form_eV": {"r²SCAN": 1.47}}, {"form": "G", "Si": {"height_A": 0.67, "neighbours_A": {"Mo": [2.48, 2.58, 2.58, 2.62, 2.65, 2.7, 2.71, 2.77, 2.8]}, "next_atom_beyond_those_A": 3.11, "Voronoi_volume_A3": 14.8, "from_the_nearest_Mo_site_A": 0.38, "Bader_charge_e": -0.56}, "Mo_atom_farthest_off_a_site": {"height_A": 0.43, "neighbours_A": {"Mo": [2.45, 2.45, 2.52, 2.54, 2.6, 2.62], "Si": [2.65]}, "next_atom_beyond_those_A": 3.14, "Voronoi_volume_A3": 14.8, "from_the_nearest_Mo_site_A": 1.6}, "Si_to_that_A": 2.65, "host_atoms_well_off_their_sites": 3, "over_the_lowest_form_eV": {"r²SCAN": 2.3}}], "lowest_form_over_the_lowest_state_of_Si_here_eV": {"r²SCAN": 0.21, "PBEsol": 0.29, "RPBE": 0.18}, "main_hops": [{"hop": 1, "between_forms": ["E", "A"], "atoms_that_move_A": [["Mo", 2.28], ["Si", 2.16], ["Mo", 1.17]], "Si_at_the_top": {"height_A": 0.38, "neighbours_A": {"Mo": [2.38, 2.41, 2.44, 2.45, 2.6, 2.6, 2.74, 2.76, 3.01]}, "next_atom_beyond_those_A": 3.59, "Voronoi_volume_A3": 13.7, "Bader_charge_e": -0.56}, "top_over_its_two_ends_eV": {"r²SCAN": [0.64, 1.86]}, "top_over_the_lowest_form_eV": {"r²SCAN": 1.86}}, {"hop": 2, "between_forms": ["C", "F"], "atoms_that_move_A": [["Mo", 2.82], ["Si", 2.68], ["Mo", 1.28]], "Si_at_the_top": {"height_A": 0.86, "neighbours_A": {"Mo": [2.34, 2.43, 2.55, 2.57, 2.6, 2.7]}, "next_atom_beyond_those_A": 3.04, "Voronoi_volume_A3": 15.4, "Bader_charge_e": -0.46}, "top_over_its_two_ends_eV": {"r²SCAN": [2.14, 0.92]}, "top_over_the_lowest_form_eV": {"r²SCAN": 2.39}}, {"hop": 3, "between_forms": ["one that isn't listed", "G"], "atoms_that_move_A": [["Mo", 1.09], ["Mo", 0.99], ["Mo", 0.92]], "Mo_at_the_top": {"height_A": 0.11, "neighbours_A": {"Mo": [2.56, 2.6, 2.63, 2.71, 2.71, 2.85, 2.89, 3.08, 3.12, 3.13, 3.21, 3.36]}, "next_atom_beyond_those_A": 3.86, "Voronoi_volume_A3": 16.8, "Bader_charge_e": 0.03}, "top_over_the_lowest_form_eV": {"r²SCAN": 2.48}}, {"hop": 4, "between_forms": ["G", "D"], "atoms_that_move_A": [["Mo", 1.51], ["Mo", 1.41], ["Mo", 0.92]], "Mo_at_the_top": {"height_A": 0.65, "neighbours_A": {"Mo": [2.39, 2.53, 2.61, 2.71, 2.81, 2.88, 3.0, 3.08]}, "next_atom_beyond_those_A": 3.19, "Voronoi_volume_A3": 16.9, "Bader_charge_e": -0.0}, "top_over_its_two_ends_eV": {"r²SCAN": [0.22, 1.31]}, "top_over_the_lowest_form_eV": {"r²SCAN": 2.52}}], "lowest_route_along_[001]": {"hops_in_a_repeat": 4, "repeat_A": {"[001]": 3.15, "[3-50]": 0.0}, "highest_hop": 1, "migration_barrier_eV": {"r²SCAN": 1.86, "PBEsol": 1.74, "RPBE": 1.64}}, "lowest_route_along_[3-50]": {"hops_in_a_repeat": 18, "repeat_A": {"[001]": 4.73, "[3-50]": 9.19}, "highest_hop": 4, "migration_barrier_eV": {"r²SCAN": 2.52, "PBEsol": 2.33, "RPBE": 2.25}}}], "result": {"in the perfect crystal": {"carried_in_r²SCAN_by": "Si in place of Mo, with one Mo vacancy", "activation_energy_eV": {"r²SCAN": 4.24, "PBEsol": 4.07, "RPBE": 3.79}}, "along [001]": {"carried_in_r²SCAN_by": "Si as an interstitial, or on a site beside an interstitial Mo atom", "activation_energy_eV": {"r²SCAN": 2.06, "PBEsol": 2.03, "RPBE": 1.82}}, "along [3-50]": {"carried_in_r²SCAN_by": "Si as an interstitial, or on a site beside an interstitial Mo atom", "activation_energy_eV": {"r²SCAN": 2.72, "PBEsol": 2.62, "RPBE": 2.43}}, "segregation_energy_eV_negative_if_bound": {"r²SCAN": -0.63, "PBEsol": -0.52, "RPBE": -0.57}, "easiest_top_over_the_lowest_state_in_the_perfect_crystal_eV": {"r²SCAN": 1.43, "PBEsol": 1.51, "RPBE": 1.25}, "easiest_direction_less_the_perfect_crystal_eV": {"r²SCAN": -2.18, "PBEsol": -2.04, "RPBE": -1.97}, "agreement": "The methods agree on the sign. In r²SCAN, PBEsol and RPBE the activation energy is lower along the boundary. They span 0.21 eV, or 10% of the largest.", "with_the_segregation_energy_counted": {"about": "That difference plus the segregation energy is the change in the activation energy of the flux of Si, while it's dilute and in equilibrium with the perfect crystal. A strongly bound one soon fills its sites, and then gains less.", "easiest_direction_less_the_perfect_crystal_eV": {"r²SCAN": -2.81, "PBEsol": -2.56, "RPBE": -2.54}, "agreement": "The methods agree on the sign. In r²SCAN, PBEsol and RPBE that flux has a lower activation energy along the boundary. They span 0.27 eV, or 10% of the largest."}, "log10_rates": {"about": "The common logarithm of (kT/h) exp(−E/kT), per second, with that activation energy as E. The prefactor is assumed, and entropies and correlation are left out, so it may be off by a few powers of ten.", "at_100_C": {"easiest direction": {"r²SCAN": -14.9, "PBEsol": -14.5, "RPBE": -11.7, "spread": 3.2}, "perfect crystal": {"r²SCAN": -44.4, "PBEsol": -42.1, "RPBE": -38.3, "spread": 6.1}}, "at_400_C": {"easiest direction": {"r²SCAN": -2.3, "PBEsol": -2.1, "RPBE": -0.5, "spread": 1.8}, "perfect crystal": {"r²SCAN": -18.6, "PBEsol": -17.3, "RPBE": -15.2, "spread": 3.4}}}}, "structures": {"of": "Si as an interstitial, or on a site beside an interstitial Mo atom, at the boundary, relaxed in r²SCAN", "cell_A": [[9.4523, 0.0, 0.0], [4.7262, 9.186, 0.0], [0.0, 0.0, 26.3686]], "boundary_at_z_A": 13.18, "symbols": "Mo Mo Mo Mo Mo Mo Mo Mo Mo Mo Mo Mo Mo Mo Mo Mo Mo Mo Mo Mo Mo Mo Mo Mo Mo Mo Mo Mo Mo Mo Mo Mo Mo Mo Mo Mo Mo Mo Mo Mo Mo Mo Mo Mo Mo Mo Mo Mo Mo Mo Mo Mo Mo Mo Mo Mo Mo Mo Mo Mo Mo Mo Mo Mo Mo Mo Mo Mo Mo Mo Mo Mo Mo Mo Mo Mo Mo Mo Mo Mo Mo Mo Mo Mo Mo Mo Mo Mo Mo Mo Mo Mo Mo Mo Mo Mo Mo Mo Mo Mo Mo Mo Mo Mo Mo Mo Mo Mo Mo Mo Mo Mo Mo Mo Mo Mo Mo Mo Mo Mo Mo Mo Mo Mo Mo Mo Mo Mo Mo Mo Mo Mo Mo Mo Mo Mo Mo Mo Mo Mo Mo Mo Mo Mo Si", "lowest_form_A": [[0.13, 4.9, 0.52], [1.66, 7.1, 0.65], [2.12, 0.15, 1.61], [0.5, 2.29, 1.95], [-0.29, 6.89, 24.42], [1.33, 4.75, 24.76], [2.45, 2.51, 25.72], [0.92, 0.31, 25.84], [3.28, 4.9, 0.52], [4.81, 7.1, 0.65], [5.27, 0.15, 1.61], [3.65, 2.29, 1.95], [2.86, 6.89, 24.42], [4.48, 4.75, 24.76], [5.6, 2.51, 25.72], [4.07, 0.31, 25.84], [6.44, 4.9, 0.52], [7.96, 7.1, 0.65], [8.42, 0.15, 1.61], [6.8, 2.29, 1.95], [6.01, 6.89, 24.42], [7.63, 4.75, 24.76], [8.75, 2.51, 25.72], [7.22, 0.31, 25.84], [1.91, 4.43, 2.57], [0.35, 6.62, 3.02], [-1.14, 8.74, 3.62], [2.02, 1.75, 4.16], [0.42, 3.89, 4.68], [1.99, 6.05, 5.21], [0.44, 8.19, 5.75], [0.44, 1.18, 6.29], [2.01, 3.34, 6.84], [0.44, 5.5, 7.37], [-1.12, 7.64, 7.9], [2.04, 0.62, 8.45], [0.44, 2.76, 9.0], [2.0, 4.97, 9.52], [0.52, 7.07, 10.11], [0.55, 0.06, 10.57], [0.28, 4.37, 11.56], [-0.82, 6.61, 12.58], [0.79, 8.76, 12.63], [1.3, 4.34, 13.77], [-0.33, 2.12, 13.99], [-0.58, 9.09, 14.78], [1.04, 6.94, 15.17], [-0.42, 4.82, 15.8], [1.09, 2.62, 16.4], [2.67, 0.44, 16.91], [-0.47, 7.48, 17.38], [1.13, 5.33, 17.93], [-0.45, 3.16, 18.48], [1.12, 0.98, 19.03], [1.13, 8.01, 19.53], [-0.43, 5.85, 20.08], [1.15, 3.68, 20.61], [2.72, 1.52, 21.17], [-0.43, 8.54, 21.7], [1.18, 6.39, 22.21], [-0.38, 4.19, 22.74], [1.1, 2.06, 23.35], [1.1, 9.05, 23.8], [5.06, 4.43, 2.57], [3.5, 6.62, 3.02], [2.02, 8.74, 3.62], [5.17, 1.75, 4.16], [3.57, 3.9, 4.68], [5.15, 6.06, 5.21], [3.59, 8.2, 5.76], [3.59, 1.18, 6.28], [5.17, 3.35, 6.83], [3.59, 5.5, 7.37], [2.04, 7.64, 7.91], [5.2, 0.6, 8.4], [3.58, 2.77, 8.95], [5.15, 4.99, 9.49], [3.67, 7.07, 10.13], [3.71, 0.03, 10.52], [5.28, 2.27, 10.92], [3.44, 4.38, 11.54], [2.34, 6.61, 12.56], [3.91, 8.86, 12.65], [4.46, 4.26, 13.73], [2.56, 2.15, 14.42], [2.57, 9.1, 14.75], [4.19, 6.93, 15.15], [2.74, 4.84, 15.82], [4.3, 2.62, 16.35], [5.82, 0.46, 16.86], [2.68, 7.48, 17.38], [4.28, 5.32, 17.92], [2.71, 3.16, 18.48], [4.28, 0.99, 19.02], [4.28, 8.01, 19.53], [2.72, 5.85, 20.08], [4.3, 3.68, 20.61], [5.87, 1.52, 21.16], [2.72, 8.54, 21.69], [4.33, 6.39, 22.21], [2.77, 4.18, 22.74], [4.25, 2.06, 23.35], [4.25, 9.04, 23.8], [8.21, 4.43, 2.57], [6.65, 6.62, 3.02], [5.17, 8.74, 3.63], [8.32, 1.75, 4.16], [6.72, 3.9, 4.68], [8.3, 6.05, 5.21], [6.74, 8.2, 5.76], [6.75, 1.17, 6.27], [8.32, 3.34, 6.84], [6.74, 5.5, 7.36], [5.19, 7.65, 7.91], [8.35, 0.62, 8.45], [6.78, 2.78, 8.92], [8.3, 4.97, 9.52], [6.81, 7.08, 10.11], [6.88, 0.04, 10.54], [8.23, 2.22, 11.27], [6.61, 4.42, 11.54], [5.47, 6.62, 12.64], [7.05, 8.78, 12.66], [7.63, 4.29, 13.74], [5.96, 2.12, 14.12], [5.7, 9.09, 14.77], [7.34, 6.94, 15.17], [5.88, 4.82, 15.78], [7.44, 2.61, 16.3], [8.96, 0.46, 16.86], [5.83, 7.47, 17.38], [7.43, 5.32, 17.92], [5.86, 3.15, 18.46], [7.42, 0.99, 19.01], [7.43, 8.0, 19.54], [5.87, 5.85, 20.08], [7.45, 3.68, 20.61], [9.01, 1.52, 21.17], [5.87, 8.54, 21.7], [7.48, 6.39, 22.21], [5.92, 4.19, 22.74], [7.4, 2.06, 23.34], [7.4, 9.04, 23.8], [1.96, 2.22, 11.19], [3.94, 1.52, 12.67]], "top_of_the_easiest_route_A": [[0.13, 4.9, 0.52], [1.66, 7.1, 0.65], [2.12, 0.15, 1.61], [0.5, 2.29, 1.95], [-0.29, 6.89, 24.42], [1.33, 4.75, 24.76], [2.45, 2.51, 25.72], [0.92, 0.31, 25.84], [3.28, 4.9, 0.52], [4.81, 7.1, 0.65], [5.27, 0.15, 1.61], [3.65, 2.29, 1.95], [2.86, 6.89, 24.42], [4.48, 4.75, 24.76], [5.6, 2.51, 25.72], [4.07, 0.31, 25.84], [6.44, 4.9, 0.52], [7.96, 7.1, 0.65], [8.42, 0.15, 1.61], [6.8, 2.29, 1.95], [6.01, 6.89, 24.42], [7.63, 4.75, 24.76], [8.75, 2.51, 25.72], [7.22, 0.31, 25.84], [1.91, 4.47, 2.57], [0.35, 6.68, 3.02], [-1.12, 8.81, 3.64], [2.03, 1.83, 4.15], [0.43, 3.99, 4.68], [2.01, 6.16, 5.2], [0.45, 8.33, 5.76], [0.46, 1.33, 6.29], [2.03, 3.49, 6.82], [0.47, 5.66, 7.36], [-1.1, 7.82, 7.91], [2.06, 0.81, 8.43], [0.48, 2.99, 9.0], [2.05, 5.16, 9.47], [0.51, 7.32, 10.03], [0.54, 0.32, 10.56], [2.06, 2.47, 11.09], [0.5, 4.7, 11.7], [-1.0, 6.83, 12.32], [0.58, 8.99, 12.61], [1.07, 3.04, 13.69], [-0.88, 1.79, 14.31], [-0.68, 8.92, 14.75], [0.84, 6.6, 14.84], [-0.43, 4.52, 15.92], [1.1, 2.34, 16.36], [2.61, 0.26, 16.85], [-0.52, 7.26, 17.32], [1.11, 5.14, 17.91], [-0.47, 2.96, 18.52], [1.1, 0.81, 19.02], [1.1, 7.86, 19.51], [-0.45, 5.72, 20.07], [1.13, 3.55, 20.61], [2.7, 1.4, 21.17], [-0.44, 8.44, 21.68], [1.17, 6.31, 22.2], [-0.39, 4.11, 22.75], [1.1, 2.01, 23.35], [1.1, 9.0, 23.8], [5.06, 4.47, 2.57], [3.5, 6.68, 3.02], [2.02, 8.81, 3.63], [5.18, 1.84, 4.15], [3.58, 3.99, 4.67], [5.16, 6.16, 5.2], [3.6, 8.33, 5.76], [3.61, 1.32, 6.28], [5.19, 3.49, 6.83], [3.62, 5.66, 7.34], [2.06, 7.84, 7.9], [5.22, 0.81, 8.44], [3.64, 2.96, 8.94], [5.23, 5.15, 9.47], [3.69, 7.32, 10.0], [3.67, 0.32, 10.56], [5.2, 2.46, 11.15], [3.66, 4.64, 11.45], [2.14, 6.93, 12.11], [3.8, 8.94, 12.59], [5.0, 4.42, 13.65], [3.43, 2.18, 13.57], [2.4, 8.81, 14.74], [4.03, 6.73, 15.08], [2.71, 4.41, 15.85], [4.29, 2.4, 16.26], [5.75, 0.23, 16.83], [2.62, 7.24, 17.32], [4.25, 5.15, 17.93], [2.69, 2.96, 18.49], [4.25, 0.82, 18.99], [4.25, 7.85, 19.53], [2.69, 5.71, 20.07], [4.27, 3.55, 20.61], [5.85, 1.4, 21.17], [2.71, 8.44, 21.69], [4.32, 6.3, 22.2], [2.76, 4.11, 22.74], [4.25, 2.0, 23.35], [4.25, 9.0, 23.8], [8.21, 4.48, 2.57], [6.65, 6.68, 3.02], [5.17, 8.81, 3.64], [8.34, 1.84, 4.15], [6.74, 3.99, 4.68], [8.31, 6.16, 5.21], [6.76, 8.32, 5.76], [6.76, 1.32, 6.28], [8.34, 3.49, 6.84], [6.78, 5.66, 7.35], [5.21, 7.83, 7.9], [8.36, 0.83, 8.45], [6.79, 2.98, 8.98], [8.38, 5.16, 9.53], [6.83, 7.31, 10.06], [6.83, 0.36, 10.57], [8.39, 2.48, 11.32], [6.76, 4.64, 11.58], [5.34, 6.84, 12.26], [6.93, 9.03, 12.65], [7.97, 4.39, 13.72], [6.03, 2.04, 13.9], [5.59, 8.94, 14.75], [7.17, 6.77, 15.05], [5.91, 4.58, 15.92], [7.35, 2.4, 16.43], [8.89, 0.23, 16.89], [5.77, 7.28, 17.34], [7.41, 5.16, 17.95], [5.82, 2.96, 18.5], [7.39, 0.8, 19.02], [7.4, 7.86, 19.52], [5.84, 5.72, 20.08], [7.43, 3.55, 20.62], [9.0, 1.4, 21.17], [5.86, 8.44, 21.69], [7.48, 6.31, 22.2], [5.91, 4.11, 22.74], [7.4, 2.01, 23.35], [7.4, 9.0, 23.81], [2.48, 5.04, 13.56]]}, "notes_on_the_results": {"doubts": ["For Si as an interstitial, or on a site beside an interstitial Mo atom, at the boundary: at its highest point along [001] the two sides have sheared by 0.4 Å, which one defect couldn't do to a wide boundary, so that barrier may depend on the cell's width."]}, "run_times": ["search for forms and paths on the learned potential PET-MAD, 38 runs (127 to 145 atoms): 2 to 3,195 s each on 8 vCPUs (AMD EPYC, AMD EPYC 9755, Intel Xeon).", "search for forms and paths on the learned potential PET-MAD, 4 runs (143 to 145 atoms): 38 to 4,470 s each on 16 vCPUs (AMD EPYC, AMD EPYC 9755).", "force constants on the learned potential PET-MAD, from which DFT's optimiser starts, 30 runs (143 to 145 atoms): 28 to 238 s each on 8 vCPUs (AMD EPYC, AMD EPYC 9755, Intel Xeon).", "r²SCAN relaxations of forms, paths and saddles in the DFT code, 44 runs (143 to 145 atoms): 11 to 283 s each on one H100.", "r²SCAN single point, with a search for lower electronic states, in the DFT code, 27 runs (127 to 145 atoms): 33 to 74 s each on one H100.", "PBEsol stresses of the perfect crystal, for its lattice, in the DFT code (1 atoms): 5 s on 16 vCPUs (AMD EPYC).", "PBEsol single point, with a search for lower electronic states, in the DFT code, 14 runs (127 to 145 atoms): 21 to 28 s each on one H100.", "RPBE stresses of the perfect crystal, for its lattice, in the DFT code (1 atoms): 4 s on 16 vCPUs (AMD EPYC).", "RPBE single point, with a search for lower electronic states, in the DFT code, 14 runs (127 to 145 atoms): 15 to 37 s each on one H100.", "r²SCAN single point, with a search for lower electronic states, in the DFT code, 2 runs (128 to 143 atoms): 265 to 1,603 s each on 16 vCPUs (AMD EPYC, AMD EPYC 9755).", "r²SCAN single point, with a search for lower electronic states, in the DFT code (144 atoms): 51 s on one H200.", "PBEsol single point, with a search for lower electronic states, in the DFT code (144 atoms): 20 s on one H200.", "RPBE single point, with a search for lower electronic states, in the DFT code (144 atoms): 23 s on one H200.", "r²SCAN relaxations of forms, paths and saddles in the DFT code, 5 runs (127 to 128 atoms): 366 to 999 s each on 8 vCPUs (AMD EPYC, Intel Xeon).", "PBEsol single point, with a search for lower electronic states, in the DFT code (128 atoms): 143 s on 16 vCPUs (AMD EPYC).", "RPBE single point, with a search for lower electronic states, in the DFT code (128 atoms): 108 s on 16 vCPUs (AMD EPYC)."]}